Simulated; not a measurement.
{"film": "amorphous In–Zn oxide (In:Zn = 1:2)", "defect": "one H in an oxygen vacancy", "series": "Single H atoms in oxygen vacancies in amorphous In–Zn oxide (In:Zn = 1:2), from site to site", "method": "Plane-wave PAW DFT in our DFT code, at the one k-point (¼, ¼, ¼) and at the film's own fixed lattice. r²SCAN found the structures, with the middle of a smooth cutoff at 330 eV in the searches and then at 540 eV. HSE06, DD-PBE0 and HISS are single points at those structures, at 510 eV. DD-PBE0 has 1/ε∞ = 0.249 of exact exchange, by the film's calculated ε∞, and HISS is a double range-separated hybrid. An even number of electrons was relaxed without spin, and then tested for a lower magnetic state in r²SCAN, but in the hybrids only at saddles with a narrow gap. \"HSE06, relaxed\" is no single point, but has each structure converged again in HSE06. At each charge DFT relaxed starting structures about the site, and for a full shell that stayed there a learned potential proposed more. The lowest form at the site was taken, which needn't be the lowest in the cell. Where hops were searched, it then settled, step by step, into any lower minimum that it reaches with its electrons kept, either over less than 0.2 eV or, if that minimum is no hop away, by a way no higher than its lowest hop. Values are for the settled form unless they say otherwise. Only forms with the H on metal were searched, and a hydroxyl beside trapped electrons may lie lower. Further electrons count as the defect's if a metal within 4.2 Å of the H has a good share of them, so their trap may be a new bond beside it. Some starts at −1 moved metals or an O by 1 to 3 Å to make room for one, and how fast such a form arises is unknown. The learned potential followed up only the first round of those starts, and only where that gave a new or lower form. A hop moves an O or H by over 1.5 Å to another site, or changes what an H is bonded to. It keeps any trapped electrons at every minimum and saddle on its way, and in r²SCAN has a barrier back of at least 0.15 eV. Its barrier is r²SCAN's highest saddle over the start, with no zero-point energy or correction for images. Where it has several, those within 0.1 eV of that one were tested too, and some lower ones, as where its prefactor is large. Its rate adds the waiting time over any of them that lengthens the wait by a quarter or more in some method. An untested one may still be the slowest. A rate is along that one way, and counts no time in any minimum but the start. A hop's end may fall further. A single hop may be undone, so these aren't the activation energies of diffusion. Climbing-image nudged elastic bands (NEBs) ran towards the likeliest neighbouring minima. A saddle was sought at each hump, and any that converged was relaxed down both sides, until saddles, or NEBs with no hump, joined the two ends, or a few rounds had run. The lowest hops found are given, with each sort of end in turn. Rates are from harmonic transition-state theory with quantum modes and no thermal expansion, times Skodje and Truhlar's tunnelling factor for a parabolic barrier. A prefactor is one saddle's rate divided by exp(−barrier/kT), so it includes the zero-point energy, which the barrier leaves out. Every method's rate has r²SCAN's prefactor, in which any other mode within 15 cm⁻¹ of zero counts as 15. The modes are the whole cell's, at the lower cutoff. Structures and charges are r²SCAN's. In, Ga and Zn count as bonded to O within 2.65, 2.35 and 2.5 Å, and to H within 2.45, 2.2 and 2.25. A bond to O is broken or made if it passes that by 0.15 Å on both sides. Coordinates are in Å from the O, the vacant site, the H or the middle of two H.", "film's_making": "The film is modelled by 7 cubic, periodic and stoichiometric cells of 156 atoms, with no surface and no hydrogen of their own. A learned potential cooled each from a melt, at 10 K/ps from 1,900 to 700 K, at no pressure. 1 more of this film's cells was dropped for beginning to crystallise. r²SCAN relaxed the cells to zero pressure, though a cube keeps a shear stress of about 1 GPa, and aged them: it put a vacancy (neutral, and +2) or a proton at each O, or a hydride beside each metal atom, relaxed, undid that and relaxed again, and kept any form that was over 0.04 eV lower with no O–O or metal–metal bond. A wider search can still find lower ones. A sputtered or ALD film isn't made so, and its structure may differ.", "known_errors": "At 34 sites r²SCAN's search was repeated with twice the effort and another seed. Of their 50 lowest barriers, 37 stayed within 0.05 eV. The rest moved by a median of 24%, and three several-fold, mostly as the defect began in another form. At the full cutoff and with opposite finite differences, 12 hops' r²SCAN prefactors moved by 0.08 of a decade (root mean square; 20%), but the harmonic approximation itself wasn't tested. Converged again in cells eight times as large, in r²SCAN at the lower cutoff, 61 barriers moved by 0.10 eV (root mean square; 12% of their mean), and most where the defect rearranges the film widely. Nine more had saddles whose filled level lay over r²SCAN's conduction edge or within 0.3 eV of it, and at least four of those ionised. Even with their electrons kept at the defect, the nine fell by 25% on average (17% in HSE06 at those structures), and two by over 75%. At the same structures, 31 r²SCAN barriers differed in VASP by 0.05 eV (root mean square; 6%). Against the RPA at the same structures, 36 barriers of defects with H were on average 12% lower in r²SCAN, and 7 to 8% in HSE06 and DD-PBE0, while HISS's scattered by 12%. For 24 of bare vacancies, the root mean square difference was 5% in HSE06 and DD-PBE0, 10% in r²SCAN and 14% in HISS.", "lab_check": "We found no measured barrier or rate that is known to be this defect's, so these values are unchecked. Models of films' anneals and transistors' drift that were built on like calculations have missed their tests against measurements.", "cell": {"atoms": "In24 Zn48 O84", "side_Å": 12.48, "film's_density_g/cm³": 6.17}, "site": "cell 5, site 127 (Zn4), an O that was chosen at random, apart from its cell's others", "charges": [{"charge": "+1", "start": {"vacant_O_site_in_the_perfect_film": {"its_metals_(and_how_many_O_each_has)": "Zn at 1.92 Å (4 O), Zn at 1.95 Å (4 O), Zn at 1.97 Å (4 O), Zn at 1.99 Å (4 O)", "Bader_charge_e": -1.28, "electron's_potential_energy_over_the_mean_at_O_eV": -0.1}, "hydrogen_is": "H on metal", "hydrogen": [{"nearest_O_Å": 2.711, "its_metals": "Zn at 1.81 Å (3 O), Zn at 1.83 Å (3 O), Zn at 1.86 Å (3 O)", "Bader_charge_e": -0.46}]}, "search": "36 relaxations at neighbouring places, 27 NEBs and 39 saddles", "ionising": "It can give electrons to the conduction band, as it becomes a hydroxyl. In r²SCAN the lowest such way found has its top 1.92 eV over the start. That is only an upper bound, and has no rate, since the band lies well over its true edge at this k-point.", "hops": [{"hop": "from H on metal to a hydroxyl", "saddles_on_the_way": 1, "H_moves_Å": [2.44], "film's_change": {"furthest_move": "Zn by 0.58 Å", "move_over_0.5_Å": "1 Zn", "bonds_broken": "1 Zn–O", "bonds_made": "1 Zn–O"}, "saddle": {"its_unstable_mode_moves_most": "H", "hydrogen": [{"nearest_O_Å": 1.521, "its_metals": "Zn at 1.79 Å (3 O), Zn at 2.17 Å (3 O), Zn at 2.23 Å (4 O)", "Bader_charge_e": -0.04}], "atoms_within_3.5_Å_of_the_moving_H_xyz": "H 0.00 0.00 0.00; O 0.94 -0.97 -0.70; Zn 0.15 1.65 0.68; Zn -1.92 0.90 -0.47; Zn -0.86 -1.90 -0.77; O 1.36 2.03 -0.87; O -2.39 -0.85 -1.28; Zn -1.70 -0.33 2.40; Zn 2.19 -0.04 2.08; Zn 2.88 0.76 -0.85; Zn 1.25 -0.95 -2.74; O 1.39 1.72 2.26; O -1.59 1.77 -2.27; In 1.83 -2.83 0.20; O -0.31 -3.37 0.38", "imaginary_wavenumber_cm⁻¹": 1243}, "end": {"hydrogen_is": "a hydroxyl", "hydrogen": [{"nearest_O_Å": 0.969, "next_O_Å": 2.18, "between_those_O_Å": 3.02, "nearest_O's_metals": "Zn at 2.04 Å (4 O), Zn at 2.06 Å (5 O), In at 2.30 Å (6 O)", "Bader_charge_e": 0.56}], "trapped_electrons": {"of_the_highest_filled_level": "Zn with 3 O has 14% (and gains 0.39 e), Zn with 3 O has 13% (and gains 0.37 e), Zn with 3 O has 12% (and gains 0.37 e)", "closest_of_those_metals": "Zn–Zn at 2.49 Å, against 2.86 in the perfect film"}}, "end_over_the_start_eV": {"r²SCAN": -0.08, "HSE06": -0.1, "DD-PBE0": -0.1, "HISS": 0.07, "HSE06, relaxed": -0.11}, "barrier_eV": {"r²SCAN": 1.17, "HSE06": 1.29, "DD-PBE0": 1.3, "HISS": 1.57, "HSE06, relaxed": 1.29}, "barrier's_range_across_methods": {"eV": 0.4, "percent_of_their_mean": 30}, "repeats": [{"method": "Exact exchange with RPA correlation in our DFT code, on r²SCAN's orbitals, with a screening cutoff of 200 eV and at the same k-point and structures. The program warns of so coarse a mesh, but in one InGaZnO₄ cell a 2×2×2 one moved a level and two barriers by under 0.01 eV (about 1% of a barrier).", "barrier_eV": 1.42}], "zero-point_change_eV": -0.09, "rates": {"100 °C": {"prefactor_THz": 790.0, "log10_of_the_rate_per_second": {"r²SCAN": -1.0, "HSE06": -2.6, "DD-PBE0": -2.7, "HISS": -6.3, "HSE06, relaxed": -2.6}, "range_in_decades": 5.4, "H's_rate_over_D's": 3.5}, "250 °C": {"prefactor_THz": 270.0, "log10_of_the_rate_per_second": {"r²SCAN": 3.1, "HSE06": 2.0, "DD-PBE0": 1.9, "HISS": -0.7, "HSE06, relaxed": 2.0}, "range_in_decades": 3.8, "H's_rate_over_D's": 2.1}, "400 °C": {"prefactor_THz": 180.0, "log10_of_the_rate_per_second": {"r²SCAN": 5.5, "HSE06": 4.6, "DD-PBE0": 4.5, "HISS": 2.5, "HSE06, relaxed": 4.6}, "range_in_decades": 3.0, "H's_rate_over_D's": 1.7}}}, {"hop": "from H on metal to a hydroxyl", "saddles_on_the_way": 1, "H_moves_Å": [2.18], "film's_change": {"furthest_move": "Zn by 0.86 Å", "move_over_0.5_Å": "1 Zn", "bonds_broken": "2 Zn–O", "bonds_made": "1 Zn–O"}, "saddle": {"its_unstable_mode_moves_most": "H", "hydrogen": [{"nearest_O_Å": 1.424, "next_O_Å": 2.47, "between_those_O_Å": 2.84, "nearest_O's_metals": "Zn at 2.03 Å (4 O), In at 2.17 Å (6 O), Zn at 2.29 Å (3 O), In at 2.41 Å (6 O)", "its_metals": "Zn at 1.71 Å (3 O), Zn at 1.94 Å (3 O)", "Bader_charge_e": -0.06}], "atoms_within_3.5_Å_of_the_moving_H_xyz": "H 0.00 0.00 0.00; O -0.32 0.47 1.30; Zn -0.62 -1.57 0.31; Zn 1.41 0.78 -1.08; Zn -0.83 -0.04 -2.16; O 0.28 2.34 -0.74; In -1.57 2.03 0.46; Zn 1.34 1.51 1.86; O 2.60 0.74 0.52; O -2.27 1.04 -1.51; O 0.33 -3.01 1.26; O -2.33 -2.18 1.07", "imaginary_wavenumber_cm⁻¹": 1364}, "end": {"hydrogen_is": "a hydroxyl", "hydrogen": [{"nearest_O_Å": 0.969, "next_O_Å": 2.68, "between_those_O_Å": 2.98, "nearest_O's_metals": "Zn at 2.03 Å (4 O), In at 2.22 Å (6 O), In at 2.27 Å (6 O)", "Bader_charge_e": 0.53}], "trapped_electrons": {"of_the_highest_filled_level": "Zn with 2 O has 15% (and gains 0.59 e), Zn with 3 O has 12% (and gains 0.37 e), Zn with 3 O has 8% (and gains 0.23 e)", "closest_of_those_metals": "Zn–Zn at 2.58 Å, against 2.86 in the perfect film"}}, "end_over_the_start_eV": {"r²SCAN": 0.58, "HSE06": 0.56, "DD-PBE0": 0.57, "HISS": 0.7, "HSE06, relaxed": 0.57}, "barrier_eV": {"r²SCAN": 1.56, "HSE06": 1.67, "DD-PBE0": 1.68, "HISS": 1.96, "HSE06, relaxed": 1.67}, "barrier's_range_across_methods": {"eV": 0.4, "percent_of_their_mean": 23}, "zero-point_change_eV": -0.07, "rates": {"100 °C": {"prefactor_THz": 2000.0, "log10_of_the_rate_per_second": {"r²SCAN": -5.8, "HSE06": -7.3, "DD-PBE0": -7.4, "HISS": -11.2, "HSE06, relaxed": -7.3}, "range_in_decades": 5.4, "H's_rate_over_D's": 4.1}, "250 °C": {"prefactor_THz": 610.0, "log10_of_the_rate_per_second": {"r²SCAN": -0.3, "HSE06": -1.3, "DD-PBE0": -1.4, "HISS": -4.1, "HSE06, relaxed": -1.3}, "range_in_decades": 3.8, "H's_rate_over_D's": 2.1}, "400 °C": {"prefactor_THz": 420.0, "log10_of_the_rate_per_second": {"r²SCAN": 2.9, "HSE06": 2.1, "DD-PBE0": 2.0, "HISS": -0.1, "HSE06, relaxed": 2.1}, "range_in_decades": 3.0, "H's_rate_over_D's": 1.7}}}, {"hop": "H moves among the metals", "saddles_on_the_way": 1, "H_moves_Å": [3.79], "film's_change": {"furthest_move": "Zn by 1.51 Å", "move_over_0.5_Å": "2 Zn", "bonds_broken": "2 Zn–O", "bonds_made": "2 Zn–O"}, "saddle": {"its_unstable_mode_moves_most": "H", "hydrogen": [{"nearest_O_Å": 2.398, "its_metals": "Zn at 1.60 Å (3 O), Zn at 1.76 Å (3 O)", "Bader_charge_e": -0.41}], "atoms_within_3.5_Å_of_the_moving_H_xyz": "H 0.00 0.00 0.00; Zn 1.57 0.04 -0.31; Zn -1.74 -0.23 -0.06; O -1.14 -2.10 0.20; O -1.77 1.68 0.24; O 1.33 2.00 -0.66; Zn -0.05 2.63 0.65; O 1.84 -1.87 -0.79; In 0.66 -2.59 1.23; O -1.67 -0.38 2.45; Zn 0.36 2.24 -2.30; O 3.26 0.01 0.67", "imaginary_wavenumber_cm⁻¹": 337}, "end": {"hydrogen_is": "H on metal", "hydrogen": [{"nearest_O_Å": 2.634, "its_metals": "Zn at 1.65 Å (3 O), Zn at 1.71 Å (3 O)", "Bader_charge_e": -0.43}]}, "end_over_the_start_eV": {"r²SCAN": 1.52, "HSE06": 1.58, "DD-PBE0": 1.57, "HISS": 1.51, "HSE06, relaxed": 1.58}, "barrier_eV": {"r²SCAN": 1.93, "HSE06": 2.06, "DD-PBE0": 2.06, "HISS": 2.16, "HSE06, relaxed": 2.06}, "barrier's_range_across_methods": {"eV": 0.23, "percent_of_their_mean": 11}, "zero-point_change_eV": 0.0, "rates": {"100 °C": {"prefactor_THz": 140.0, "log10_of_the_rate_per_second": {"r²SCAN": -12.0, "HSE06": -13.7, "DD-PBE0": -13.7, "HISS": -15.1, "HSE06, relaxed": -13.7}, "range_in_decades": 3.1, "H's_rate_over_D's": 1.2}, "250 °C": {"prefactor_THz": 170.0, "log10_of_the_rate_per_second": {"r²SCAN": -4.4, "HSE06": -5.6, "DD-PBE0": -5.6, "HISS": -6.6, "HSE06, relaxed": -5.6}, "range_in_decades": 2.2, "H's_rate_over_D's": 1.2}, "400 °C": {"prefactor_THz": 200.0, "log10_of_the_rate_per_second": {"r²SCAN": -0.2, "HSE06": -1.1, "DD-PBE0": -1.1, "HISS": -1.9, "HSE06, relaxed": -1.1}, "range_in_decades": 1.7, "H's_rate_over_D's": 1.2}}}]}], "note_on_the_runs": "A run of rough relaxations has up to four, with the time of all and the steps of the longest.", "run_times": ["rough r²SCAN relaxations of a search, in our DFT code, 9 runs (156 atoms): 144 to 346 s each on 8 vCPUs (AMD EPYC).", "rough r²SCAN bands, with their saddles and descents, in our DFT code, 27 runs (156 atoms): 92 to 1,069 s each on 8 vCPUs (AMD EPYC).", "r²SCAN saddle search and single point, in our DFT code, 4 runs (156 atoms): 182 to 377 s each on 8 vCPUs (AMD EPYC).", "single points in HSE06, DD-PBE0, HISS, with the search for lower states, in our DFT code, 6 runs (156 atoms): 509 to 866 s each on 16 vCPUs (AMD EPYC).", "HSE06 saddle search and single point, in our DFT code, 3 runs (156 atoms): 563 to 934 s each on 16 vCPUs (AMD EPYC).", "r²SCAN relaxation and single point, in our DFT code, 3 runs (156 atoms): 202 to 292 s each on 8 vCPUs (AMD EPYC, Intel Xeon).", "HSE06 relaxation and single point, in our DFT code, 3 runs (156 atoms): 321 to 682 s each on 16 vCPUs (AMD EPYC, Intel Xeon).", "the whole cell's rough r²SCAN force constants, by finite differences, in our DFT code, 4 runs (156 atoms): 8,937 to 22,339 s each on 4 vCPUs (AMD EPYC, Intel Xeon).", "single point with r²SCAN, then the RPA, in our DFT code, 2 runs (156 atoms): 79 to 80 s each on one H100."]}